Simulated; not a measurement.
{"material": "R-3m KPrO₂(10-14) on P2₁/c Sr₂B₂O₅(001)", "family": "junctions of semiconductors and insulators", "design": {"substrate": "Sr2B2O5", "film": "KPrO2", "fit": 1}, "method": "One abrupt interface between two stoichiometric slabs in vacuum, at 0 K, with the film strained to the substrate. Indices are on the axes of each space group's standard setting. Each crystal was relaxed beforehand in r²SCAN+rVV10 in VASP. The learned potential PET-MAD ranked its faces and endings, and with D3 chose the arrangement, and but for magnetic metals and some other magnets set the film's thinning and inner displacements and each slab's far face, which DFT holds as they are. r²SCAN+rVV10 in our DFT code (PAW, 480 eV, dipole correction) relaxed up to 6 Å on each side of the interface, and the same atoms of each slab alone, for up to three pairs of endings. The values are those of the pair with the highest work of separation less the cost of its two cuts, which is the potential's less what the bare slabs gain in DFT. Band edges are those of the unstrained bulk crystals in HSE06, plus any spin–orbit shift from r²SCAN in VASP, lined up by the atoms' potentials in each slab's middle, and followed to the interface along any field there.", "check_against_measurements": {"summary": "The valence offsets were compared with published measurements on 103 pairs, whatever face was measured, and the conduction offsets on 40, many of them derived from measured gaps. They were 0.91 and 0.93 eV off (root mean square). Half of the valence offsets were within 0.38 eV, but 19 missed by over 1 eV, and the worst by 3.9 eV. Sorted afterwards, those with a face that is said to be made neutral by a partly filled plane, or with a warning of a field, did no better than predicting no change, and those with a gap of over 6 eV were about 1.2 eV off. The work and the dipole are unchecked. About a fifth of the library was added after this comparison: most of its magnets, ordered alloys and semimetals, every crystal of over 24 atoms, and those with Pr, Nd or a noble gas.", "properties": {"valence offset": {"bar": "missed, with a mean error in a change of 0.92 eV, against a bar of 0.35 and 1.76 for predicting no change", "least_change_taken_as_resolved": "0.95 eV"}, "conduction offset": {"bar": "missed, with a mean error in a change of 0.70 eV, against a bar of 0.35 and 1.42 for predicting no change", "least_change_taken_as_resolved": "0.95 eV"}}}, "warnings": ["The 4f electrons of Pr are held in the core, as for a trivalent atom, by pslibrary's PAW files with an added f projector that was set by agreement with VASP.", "Only those faces of Sr₂B₂O₅ that have small cells were tried, so it may have one of lower energy.", "In real KPrO₂, 4f levels can lie inside this gap, which may then be narrower by over 1 eV, with a higher valence edge, and neither code has them.", "Nothing tests how far the two crystals would react in time, or whether this interface could be grown. Other faces, endings or oxygen contents can give very different values."], "substrate": {"formula": "Sr2B2O5", "space_group": "P2_1/c", "lattice_lengths_A": [7.723, 5.335, 11.824], "face": "(001)", "cells_in_the_ending": 1, "outer_planes_before_relaxing": "SrO₂, SrO at 0.4 Å, B₂O at 1.0 Å, O₂ at 2.0 Å", "on_the_relaxed_bare_face": "each element's outermost atom lies at a depth of 0.0 Å for O, 0.3 Å for Sr and 0.9 Å for B", "hse06_gap_eV": 6.17, "r2scan_rvv10_gap_without_spin_orbit_coupling_eV": 4.93, "spin_orbit_coupling_included": true, "bare_ionisation_energy_eV": 6.19, "bare_electron_affinity_eV": 0.02}, "film": {"formula": "KPrO2", "space_group": "R-3m", "lattice_lengths_A": [3.647, 3.647, 18.618], "face": "(10-14)", "cells_in_the_ending": 1, "outer_planes_before_relaxing": "KPrO, O at 0.4 Å, KPrO at 2.7 Å, O at 3.0 Å", "on_the_relaxed_bare_face": "each element's outermost atom lies at a depth of 0.0 Å for K, 0.1 Å for O and 0.2 Å for Pr", "note": "The lattice lengths are the unstrained crystal's, and the bare levels the strained film's.", "hse06_gap_eV": 5.02, "r2scan_rvv10_gap_without_spin_orbit_coupling_eV": 4.01, "spin_orbit_coupling_included": true, "bare_ionisation_energy_eV": 4.95, "bare_electron_affinity_eV": -0.08}, "fit": "3 cells of KPrO₂(10-14) on 2 of Sr₂B₂O₅(001), with [20-2-1] along [100], in 82.4 Å² and 228 atoms; the film is strained by +3.0% and −2.5% in the plane and −0.1% along its normal", "values": {"valence_offset_eV": 0.9, "conduction_offset_eV": -0.24, "work_of_separation_J_per_m2": 1.0, "shortest_distance_across_A": 2.51, "interface_dipole_eV": -0.33, "alignment": "straddling (type I), with the lower conduction edge in KPrO₂ and the higher valence edge in KPrO₂"}, "standard_errors": {}, "definitions": {"valence_offset_eV": "The film's valence edge less the substrate's.", "conduction_offset_eV": "The film's conduction edge less the substrate's.", "work_of_separation_J_per_m2": "The energy to part the interface into two relaxed slabs, with the film still strained.", "shortest_distance_across_A": "The shortest distance between an atom of the substrate and one of the film.", "interface_dipole_eV": "How far joining raises the film's levels against the substrate's, from where a common vacuum level puts them."}, "search": ["the learned potential PET-MAD, with D3's dispersion, relaxed 32 placings, and has a work of separation of 1.01 J/m² for this one", "Sr₂B₂O₅ ends, before relaxing and in one cell of its face, in SrO₂, SrO at 0.4 Å, B₂O at 1.0 Å, O₂ at 2.0 Å", "KPrO₂ ends, before relaxing and in one cell of its face, in KPrO, O at 0.4 Å, KPrO at 2.7 Å, O at 3.0 Å", "the potential has no spin, and was given La in place of Pr"], "other_endings": [], "bonding": "shortest distance across 2.51 Å (K–O, the film's atom first); contacts within 1.17 times their covalent radii and 0.7 Å of both atoms' shortest: K–O 2.4 per nm² at 2.51–2.59 Å, Pr–O 4.9 per nm² at 2.54–2.77 Å, O–Sr 4.9 per nm² at 2.55–2.66 Å, Pr–B 1.2 per nm² at 3.03 Å", "structure": {"cell_A": [[0.0, 7.723, 0.0], [-10.671, 0.0, 0.0], [0.0, 0.0, 53.76]], "symbols": "O Sr O O Sr B B O O O O B B Sr O O Sr O O Sr O O Sr B B O O O O B B Sr O O Sr O O Sr O O Sr B B O O O O B B Sr O O Sr O O Sr O O Sr B B O O O O B B Sr O O Sr O O Sr O O Sr B B O O O O B B Sr O O Sr O O Sr O O Sr B B O O O O B B Sr O O Sr O O Sr O O Sr B B O O O O B B Sr O O Sr O O Sr O O Sr B B O O O O B B Sr O O Sr O O K Pr O O K Pr O O K Pr O O K Pr O O K Pr O O K Pr O O K Pr O O K Pr O O K Pr O O K Pr O O K Pr O O K Pr O O K Pr O O K Pr O O K Pr O O K Pr O O K Pr O O K Pr O O K Pr O O K Pr O O K Pr O", "substrate_atoms": 144, "positions_from_the_learned_potential_A": [[-0.68, 6.99, 6.96], [-2.24, 1.36, 7.23], [-0.9, 3.32, 7.42], [-3.83, 3.15, 7.25], [-2.42, 5.23, 7.48], [-4.98, 3.57, 7.81], [-5.2, 7.44, 7.93], [-3.84, 7.33, 8.05], [-0.61, 0.46, 8.94], [-4.73, 4.43, 8.96], [-1.56, 5.24, 9.79], [-0.2, 5.14, 9.91], [-0.39, 1.27, 10.08], [-2.93, 7.31, 10.51], [-1.54, 1.73, 10.64], [-4.52, 1.46, 10.65], [-3.14, 3.53, 10.85], [-4.8, 5.65, 10.94], [-2.16, 7.28, 12.86], [-0.48, 1.72, 12.96], [-1.85, 3.8, 13.11], [-4.2, 3.5, 13.19], [-0.24, 5.65, 13.29], [-3.04, 3.96, 13.73], [-2.92, 0.1, 13.86], [-4.26, 0.01, 14.0], [-2.12, 0.87, 14.78], [-3.22, 4.72, 14.91], [-1.07, 5.58, 15.7], [-2.42, 5.49, 15.84], [-2.3, 1.63, 15.97], [-5.09, 7.67, 16.4], [-1.13, 2.08, 16.51], [-3.49, 1.79, 16.58], [-4.85, 3.87, 16.74], [-3.18, 6.03, 16.83], [-0.51, 7.64, 18.77], [-2.19, 2.08, 18.86], [-0.82, 4.15, 19.01], [-3.8, 3.86, 19.09], [-2.43, 6.0, 19.19], [-4.96, 4.31, 19.63], [-5.09, 0.46, 19.76], [-3.74, 0.37, 19.9], [-0.55, 1.22, 20.68], [-4.78, 5.08, 20.81], [-1.6, 5.93, 21.6], [-0.25, 5.84, 21.74], [-0.37, 1.99, 21.87], [-2.91, 0.3, 22.31], [-1.54, 2.44, 22.41], [-4.52, 2.15, 22.49], [-3.15, 4.23, 22.64], [-4.83, 6.38, 22.73], [-2.15, 0.24, 24.65], [-0.46, 2.42, 24.71], [-1.85, 4.47, 24.93], [-4.22, 4.21, 24.9], [-0.24, 6.36, 25.07], [-3.07, 4.66, 25.46], [-2.91, 0.8, 25.63], [-4.25, 0.71, 25.79], [-2.1, 1.58, 26.54], [-3.31, 5.47, 26.6], [-1.19, 6.31, 27.46], [-2.54, 6.21, 27.55], [-2.37, 2.42, 27.64], [-5.05, 0.72, 28.19], [-1.27, 2.86, 28.29], [-3.6, 2.67, 28.1], [-4.91, 4.65, 28.41], [-3.34, 6.71, 28.52], [-6.02, 6.99, 6.96], [-7.57, 1.36, 7.23], [-6.23, 3.32, 7.42], [-9.16, 3.15, 7.25], [-7.76, 5.23, 7.48], [-10.31, 3.57, 7.81], [-10.53, 7.44, 7.93], [-9.18, 7.33, 8.05], [-5.95, 0.46, 8.94], [-10.07, 4.43, 8.96], [-6.89, 5.24, 9.79], [-5.54, 5.14, 9.91], [-5.73, 1.27, 10.08], [-8.26, 7.31, 10.51], [-6.88, 1.73, 10.64], [-9.85, 1.46, 10.65], [-8.48, 3.53, 10.85], [-10.13, 5.65, 10.94], [-7.5, 7.28, 12.86], [-5.82, 1.72, 12.96], [-7.18, 3.8, 13.11], [-9.54, 3.5, 13.19], [-5.58, 5.65, 13.29], [-8.37, 3.96, 13.73], [-8.25, 0.1, 13.86], [-9.6, 0.01, 14.0], [-7.45, 0.87, 14.78], [-8.56, 4.72, 14.91], [-6.41, 5.58, 15.7], [-7.76, 5.49, 15.84], [-7.63, 1.63, 15.97], [-10.43, 7.67, 16.4], [-6.47, 2.08, 16.51], [-8.82, 1.79, 16.58], [-10.19, 3.87, 16.74], [-8.51, 6.03, 16.83], [-5.84, 7.64, 18.77], [-7.52, 2.08, 18.86], [-6.15, 4.15, 19.01], [-9.13, 3.86, 19.09], [-7.76, 6.0, 19.19], [-10.3, 4.31, 19.63], [-10.42, 0.46, 19.76], [-9.08, 0.37, 19.9], [-5.89, 1.22, 20.68], [-10.12, 5.08, 20.81], [-6.93, 5.93, 21.6], [-5.58, 5.84, 21.74], [-5.71, 1.99, 21.87], [-8.24, 0.3, 22.31], [-6.87, 2.44, 22.41], [-9.85, 2.15, 22.49], [-8.48, 4.23, 22.64], [-10.16, 6.38, 22.73], [-7.49, 0.37, 24.77], [-5.84, 2.42, 24.73], [-7.17, 4.51, 25.0], [-9.53, 4.22, 24.99], [-5.6, 6.37, 25.09], [-8.38, 4.68, 25.56], [-8.26, 0.87, 25.78], [-9.61, 0.74, 25.89], [-7.49, 1.62, 26.75], [-8.61, 5.44, 26.74], [-6.55, 6.37, 27.68], [-7.91, 6.22, 27.74], [-7.73, 2.35, 27.97], [-10.63, 0.68, 28.2], [-6.57, 2.77, 28.56], [-8.97, 2.55, 28.46], [-10.35, 4.64, 28.44], [-8.75, 6.66, 28.7], [-0.76, 7.65, 46.7], [-2.53, 2.16, 46.8], [-2.54, 6.14, 46.65], [-0.76, 4.44, 46.46], [-2.53, 5.84, 44.29], [-0.75, 0.35, 44.04], [-0.76, 4.17, 44.1], [-2.53, 2.55, 43.88], [-0.75, 3.97, 41.61], [-2.53, 6.19, 41.43], [-2.53, 2.33, 41.43], [-0.75, 0.69, 41.25], [-2.53, 2.14, 39.0], [-0.75, 4.36, 38.82], [-0.75, 0.5, 38.82], [-2.53, 6.59, 38.64], [-0.75, 0.31, 36.39], [-2.53, 2.54, 36.21], [-2.53, 6.4, 36.21], [-0.75, 4.76, 36.03], [-2.53, 6.21, 33.75], [-0.8, 0.7, 33.55], [-0.77, 4.55, 33.48], [-2.53, 2.95, 33.15], [-0.61, 4.35, 30.99], [-9.56, 6.63, 31.14], [-9.57, 2.54, 31.08], [-0.7, 1.05, 30.69], [-4.31, 7.65, 46.7], [-6.08, 2.16, 46.8], [-6.09, 6.14, 46.65], [-4.31, 4.44, 46.46], [-6.09, 5.84, 44.29], [-4.31, 0.35, 44.04], [-4.32, 4.17, 44.1], [-6.09, 2.55, 43.88], [-4.31, 3.97, 41.61], [-6.09, 6.19, 41.43], [-6.09, 2.33, 41.43], [-4.31, 0.69, 41.25], [-6.09, 2.14, 39.0], [-4.31, 4.36, 38.82], [-4.31, 0.5, 38.82], [-6.09, 6.59, 38.64], [-4.31, 0.31, 36.39], [-6.09, 2.54, 36.21], [-6.09, 6.4, 36.21], [-4.31, 4.76, 36.03], [-6.08, 6.19, 33.77], [-4.3, 0.69, 33.48], [-4.3, 4.59, 33.46], [-6.02, 2.94, 33.48], [-4.38, 4.35, 30.92], [-2.52, 6.66, 30.88], [-2.51, 2.67, 30.65], [-4.36, 1.13, 30.69], [-7.87, 7.65, 46.7], [-9.64, 2.16, 46.8], [-9.65, 6.14, 46.65], [-7.87, 4.44, 46.46], [-9.65, 5.84, 44.29], [-7.87, 0.35, 44.04], [-7.87, 4.17, 44.1], [-9.65, 2.55, 43.88], [-7.87, 3.97, 41.61], [-9.65, 6.19, 41.43], [-9.65, 2.33, 41.43], [-7.87, 0.69, 41.25], [-9.65, 2.14, 39.0], [-7.87, 4.36, 38.82], [-7.87, 0.5, 38.82], [-9.65, 6.59, 38.64], [-7.87, 0.31, 36.39], [-9.65, 2.54, 36.21], [-9.65, 6.4, 36.21], [-7.87, 4.76, 36.03], [-9.67, 6.18, 33.8], [-7.84, 0.68, 33.75], [-7.87, 4.53, 33.62], [-9.7, 2.89, 33.47], [-7.91, 4.28, 31.31], [-6.43, 6.56, 30.83], [-6.16, 2.59, 31.06], [-7.85, 1.05, 31.26]], "relaxed_positions_A": [[-0.68, 6.99, 6.96], [-2.24, 1.36, 7.23], [-0.9, 3.32, 7.42], [-3.83, 3.15, 7.25], [-2.42, 5.23, 7.48], [-4.98, 3.57, 7.81], [-5.2, 7.44, 7.93], [-3.84, 7.33, 8.05], [-0.61, 0.46, 8.94], [-4.73, 4.43, 8.96], [-1.56, 5.24, 9.79], [-0.2, 5.14, 9.91], [-0.39, 1.27, 10.08], [-2.93, 7.31, 10.51], [-1.54, 1.73, 10.64], [-4.52, 1.46, 10.65], [-3.14, 3.53, 10.85], [-4.8, 5.65, 10.94], [-2.16, 7.28, 12.86], [-0.48, 1.72, 12.96], [-1.85, 3.8, 13.11], [-4.2, 3.5, 13.19], [-0.24, 5.65, 13.29], [-3.04, 3.96, 13.73], [-2.92, 0.1, 13.86], [-4.26, 0.01, 14.0], [-2.12, 0.87, 14.78], [-3.22, 4.72, 14.91], [-1.07, 5.58, 15.7], [-2.42, 5.49, 15.84], [-2.3, 1.63, 15.97], [-5.09, 7.67, 16.4], [-1.13, 2.08, 16.51], [-3.49, 1.79, 16.58], [-4.85, 3.87, 16.74], [-3.18, 6.03, 16.83], [-0.51, 7.64, 18.77], [-2.19, 2.08, 18.86], [-0.82, 4.15, 19.01], [-3.8, 3.86, 19.09], [-2.43, 6.0, 19.19], [-4.96, 4.31, 19.63], [-5.09, 0.46, 19.76], [-3.74, 0.37, 19.9], [-0.55, 1.22, 20.68], [-4.78, 5.08, 20.81], [-1.6, 5.93, 21.6], [-0.25, 5.84, 21.74], [-0.37, 1.99, 21.87], [-2.91, 0.3, 22.31], [-1.54, 2.44, 22.41], [-4.52, 2.15, 22.49], [-3.15, 4.23, 22.64], [-4.83, 6.38, 22.73], [-2.15, 0.26, 24.64], [-0.47, 2.43, 24.74], [-1.86, 4.49, 24.9], [-4.22, 4.2, 24.9], [-0.24, 6.36, 25.09], [-3.07, 4.66, 25.45], [-2.91, 0.8, 25.63], [-4.26, 0.72, 25.77], [-2.11, 1.57, 26.55], [-3.31, 5.47, 26.59], [-1.18, 6.3, 27.45], [-2.53, 6.2, 27.55], [-2.37, 2.44, 27.64], [-5.03, 0.72, 28.22], [-1.26, 2.89, 28.27], [-3.6, 2.68, 28.11], [-4.91, 4.65, 28.44], [-3.32, 6.69, 28.52], [-6.02, 6.99, 6.96], [-7.57, 1.36, 7.23], [-6.23, 3.32, 7.42], [-9.16, 3.15, 7.25], [-7.76, 5.23, 7.48], [-10.31, 3.57, 7.81], [-10.53, 7.44, 7.93], [-9.18, 7.33, 8.05], [-5.95, 0.46, 8.94], [-10.07, 4.43, 8.96], [-6.89, 5.24, 9.79], [-5.54, 5.14, 9.91], [-5.73, 1.27, 10.08], [-8.26, 7.31, 10.51], [-6.88, 1.73, 10.64], [-9.85, 1.46, 10.65], [-8.48, 3.53, 10.85], [-10.13, 5.65, 10.94], [-7.5, 7.28, 12.86], [-5.82, 1.72, 12.96], [-7.18, 3.8, 13.11], [-9.54, 3.5, 13.19], [-5.58, 5.65, 13.29], [-8.37, 3.96, 13.73], [-8.25, 0.1, 13.86], [-9.6, 0.01, 14.0], [-7.45, 0.87, 14.78], [-8.56, 4.72, 14.91], [-6.41, 5.58, 15.7], [-7.76, 5.49, 15.84], [-7.63, 1.63, 15.97], [-10.43, 7.67, 16.4], [-6.47, 2.08, 16.51], [-8.82, 1.79, 16.58], [-10.19, 3.87, 16.74], [-8.51, 6.03, 16.83], [-5.84, 7.64, 18.77], [-7.52, 2.08, 18.86], [-6.15, 4.15, 19.01], [-9.13, 3.86, 19.09], [-7.76, 6.0, 19.19], [-10.3, 4.31, 19.63], [-10.42, 0.46, 19.76], [-9.08, 0.37, 19.9], [-5.89, 1.22, 20.68], [-10.12, 5.08, 20.81], [-6.93, 5.93, 21.6], [-5.58, 5.84, 21.74], [-5.71, 1.99, 21.87], [-8.24, 0.3, 22.31], [-6.87, 2.44, 22.41], [-9.85, 2.15, 22.49], [-8.48, 4.23, 22.64], [-10.16, 6.38, 22.73], [-7.5, 0.38, 24.76], [-5.84, 2.42, 24.77], [-7.18, 4.52, 24.96], [-9.54, 4.22, 24.96], [-5.6, 6.37, 25.12], [-8.39, 4.67, 25.54], [-8.27, 0.88, 25.77], [-9.62, 0.75, 25.87], [-7.5, 1.64, 26.73], [-8.61, 5.44, 26.71], [-6.54, 6.36, 27.63], [-7.9, 6.22, 27.7], [-7.73, 2.35, 27.97], [-10.63, 0.69, 28.21], [-6.56, 2.75, 28.56], [-8.97, 2.55, 28.47], [-10.33, 4.64, 28.5], [-8.73, 6.69, 28.65], [-0.75, 7.58, 46.62], [-2.52, 2.09, 46.72], [-2.53, 6.07, 46.56], [-0.75, 4.37, 46.38], [-2.52, 5.77, 44.2], [-0.74, 0.28, 43.96], [-0.75, 4.1, 44.02], [-2.52, 2.48, 43.79], [-0.74, 3.89, 41.52], [-2.52, 6.12, 41.34], [-2.52, 2.26, 41.34], [-0.74, 0.62, 41.17], [-2.52, 2.07, 38.91], [-0.74, 4.29, 38.73], [-0.74, 0.43, 38.74], [-2.52, 6.52, 38.56], [-0.74, 0.24, 36.3], [-2.52, 2.47, 36.13], [-2.52, 6.33, 36.13], [-0.74, 4.69, 35.95], [-2.51, 6.16, 33.68], [-0.8, 0.66, 33.51], [-0.75, 4.53, 33.45], [-2.52, 2.91, 33.09], [-0.61, 4.35, 30.97], [-9.53, 6.62, 31.12], [-9.55, 2.53, 31.08], [-0.7, 1.05, 30.65], [-4.3, 7.58, 46.62], [-6.07, 2.09, 46.72], [-6.08, 6.07, 46.56], [-4.3, 4.37, 46.38], [-6.08, 5.77, 44.2], [-4.3, 0.28, 43.96], [-4.31, 4.1, 44.02], [-6.08, 2.48, 43.79], [-4.3, 3.89, 41.52], [-6.08, 6.12, 41.34], [-6.08, 2.26, 41.34], [-4.3, 0.62, 41.17], [-6.08, 2.07, 38.91], [-4.3, 4.29, 38.73], [-4.3, 0.43, 38.74], [-6.08, 6.52, 38.56], [-4.3, 0.24, 36.3], [-6.08, 2.47, 36.13], [-6.08, 6.33, 36.13], [-4.3, 4.69, 35.95], [-6.08, 6.15, 33.68], [-4.29, 0.66, 33.45], [-4.29, 4.55, 33.42], [-6.03, 2.91, 33.41], [-4.37, 4.35, 30.91], [-2.51, 6.67, 30.89], [-2.49, 2.68, 30.65], [-4.34, 1.12, 30.67], [-7.86, 7.58, 46.62], [-9.63, 2.09, 46.72], [-9.64, 6.07, 46.56], [-7.86, 4.37, 46.38], [-9.64, 5.77, 44.2], [-7.86, 0.28, 43.96], [-7.86, 4.1, 44.02], [-9.64, 2.48, 43.79], [-7.86, 3.89, 41.52], [-9.64, 6.12, 41.34], [-9.64, 2.26, 41.34], [-7.86, 0.62, 41.17], [-9.64, 2.07, 38.91], [-7.86, 4.29, 38.73], [-7.86, 0.43, 38.74], [-9.64, 6.52, 38.56], [-7.86, 0.24, 36.3], [-9.64, 2.47, 36.13], [-9.64, 6.33, 36.13], [-7.86, 4.69, 35.95], [-9.65, 6.14, 33.72], [-7.83, 0.66, 33.72], [-7.86, 4.51, 33.56], [-9.68, 2.86, 33.41], [-7.9, 4.28, 31.22], [-6.41, 6.55, 30.85], [-6.14, 2.59, 31.06], [-7.83, 1.03, 31.23]], "largest_force_eV_per_A": 0.033}, "run_times": ["structure search with the learned potential PET-MAD and D3 (228 atoms): 633 s on 16 vCPUs (AMD EPYC).", "r²SCAN+rVV10 potentials and edges of a bulk crystal in our DFT code, 2 runs (4 to 36 atoms): 7 to 8 s each on 16 vCPUs (AMD EPYC).", "HSE06 band edges of a bulk crystal in our DFT code (36 atoms): 28 s on 60 vCPUs (AMD EPYC).", "HSE06 band edges of a bulk crystal in our DFT code (4 atoms): 38 s on 16 vCPUs (AMD EPYC).", "r²SCAN+rVV10 relaxation of a slab in our DFT code, 3 runs (84 to 228 atoms): 116 to 821 s each on 16 vCPUs (Intel Xeon).", "r²SCAN+rVV10 single point of a slab in our DFT code, 3 runs (84 to 228 atoms): 56 to 313 s each on 16 vCPUs (Intel Xeon)."]}